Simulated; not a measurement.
{"formula": "La3AuGeS7", "space_group": "P6_3", "property": "effective masses", "method": {"name": "r²SCAN without spin–orbit coupling or phonons, as the bare bands' conductivity masses, averaged over each edge's carriers at 300 K", "program": "The DFT code and BoltzTraP2 26.3.1", "known_error": "In our tests against HSE06 with spin–orbit coupling, r²SCAN's mean masses were 8% off for the electrons of 12 semiconductors and 13% off for the holes of nine, which were mostly too light."}, "notes": ["A carrier's mass is the harmonic mean over directions.", "The distance to the next band is the least at one k-point, among the states within 0.1 eV of the edge.", "Spin–orbit coupling on its heavy atoms can change the masses markedly.", "Coordinates of k are in the reciprocal axes of the conventional cell.", "The remaining notes are on the crystal's structure and ground state.", "The gap in r²SCAN is typically 20 to 30% too narrow, by our tests.", "With spin–orbit coupling a gap in r²SCAN is usually too narrow, so it needn't be nearer the real one than the gap without."], "caution": "Some of these results are doubtful; see the notes after them.", "structure": {"cell": {"a": 10.455, "c": 5.931}, "sites": [["La", "6c", 0.1245, 0.358, 0], ["Au", "2a", 0, 0, 0.4753], ["Ge", "2b", "1/3", "2/3", 0.5855], ["S", "2b", "1/3", "2/3", 0.2163], ["S", "6c", 0.0913, 0.2642, 0.486], ["S", "6c", 0.1104, 0.5874, 0.7353]], "relaxed_in": "r²SCAN", "starting_structure": "a guess, made by putting other elements into another crystal's structure, and relaxing or resizing it with learned potentials"}, "values": {"electron_mass_mₑ": 1.1, "electron_masses_by_direction_mₑ": {"in the ab plane": 1.4, "along c": 0.83}, "electron_density_of_states_mass_mₑ": 1.7, "effective_density_of_conduction_states_at_300_K_per_cm3": 5.8e+19, "conduction_bottom_at": "K", "distance_to_the_next_conduction_band_eV": 0.28, "hole_mass_mₑ": 1.1, "hole_masses_by_direction_mₑ": {"in the ab plane": 4.0, "along c": 0.43}, "hole_density_of_states_mass_mₑ": 4.5, "effective_density_of_valence_states_at_300_K_per_cm3": 2.4e+20, "valence_top_at": "M", "distance_to_the_next_valence_band_eV": 0.0}, "ground_state": {"method": "r²SCAN", "program": "dft", "energy_above_hull_meV_per_atom": 0, "magnetic_order": "none"}, "notes_on_the_results": {"notes": ["The valence band comes within 0.02 eV of its top at K too.", "HSE06 puts the valence top near k = (0, 0, 0.32), so the holes' masses may differ from these."]}, "run_times": {"this_property": ["r²SCAN single point with band energies, 6 runs (24 atoms, 36 k-points): from 20 s (bands at 16 k-points) to 2.7 min (bands at 320 k-points) on 16 vCPUs (AMD EPYC), summing to 10 min.", "BoltzTraP2, band interpolation and Boltzmann transport (24 atoms, 9 bands, 598 irreducible k-points): 12 s on 4 vCPUs (AMD EPYC).", "Together these used 2.7 vCPU-hours."]}}